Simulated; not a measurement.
{"material": "Fm-3m CaF₂(111) on Fm-3m HgF₂(111)", "family": "junctions of semiconductors and insulators", "design": {"substrate": "HgF2", "film": "CaF2", "fit": 1}, "method": "One abrupt interface between two stoichiometric slabs in vacuum, at 0 K, with the film strained to the substrate. Indices are on the axes of each space group's standard setting. Each crystal was relaxed beforehand in r²SCAN+rVV10 in VASP. The learned potential PET-MAD ranked its faces and endings, and with D3 chose the arrangement, and but for magnetic metals and some other magnets set the film's thinning and inner displacements and each slab's far face, which DFT holds as they are. r²SCAN+rVV10 in our DFT code (PAW, 480 eV, dipole correction) relaxed up to 6 Å on each side of the interface, and the same atoms of each slab alone, for up to three pairs of endings. The values are those of the pair with the highest work of separation less the cost of its two cuts, which is the potential's less what the bare slabs gain in DFT. Band edges are those of the unstrained bulk crystals in HSE06, plus any spin–orbit shift from r²SCAN in VASP, lined up by the atoms' potentials in each slab's middle, and followed to the interface along any field there.", "check_against_measurements": {"summary": "The valence offsets were compared with published measurements on 103 pairs, whatever face was measured, and the conduction offsets on 40, many of them derived from measured gaps. They were 0.91 and 0.93 eV off (root mean square). Half of the valence offsets were within 0.38 eV, but 19 missed by over 1 eV, and the worst by 3.9 eV. Sorted afterwards, those with a face that is said to be made neutral by a partly filled plane, or with a warning of a field, did no better than predicting no change, and those with a gap of over 6 eV were about 1.2 eV off. The work and the dipole are unchecked. About a fifth of the library was added after this comparison: most of its magnets, ordered alloys and semimetals, every crystal of over 24 atoms, and those with Pr, Nd or a noble gas.", "properties": {"valence offset": {"bar": "missed, with a mean error in a change of 0.92 eV, against a bar of 0.35 and 1.76 for predicting no change", "least_change_taken_as_resolved": "0.95 eV"}, "conduction offset": {"bar": "missed, with a mean error in a change of 0.70 eV, against a bar of 0.35 and 1.42 for predicting no change", "least_change_taken_as_resolved": "0.95 eV"}}}, "known_limit": "Our DFT code often warns that a k-mesh, which is shifted off Γ, lacks the crystal's symmetry. For 107 bulk crystals with that warning, the HSE06 gaps were within 0.1 eV of VASP's. Its effect on the slabs is untested.", "warnings": ["Nothing tests how far the two crystals would react in time, or whether this interface could be grown. Other faces, endings or oxygen contents can give very different values."], "substrate": {"formula": "HgF2", "space_group": "Fm-3m", "lattice_lengths_A": [5.54, 5.54, 5.54], "face": "(111)", "cells_in_the_ending": 1, "outer_planes_before_relaxing": "F, Hg at 0.8 Å, F at 1.6 Å", "on_the_relaxed_bare_face": "each element's outermost atom lies at a depth of 0.0 Å for F and 0.8 Å for Hg", "hse06_gap_eV": 2.48, "r2scan_rvv10_gap_without_spin_orbit_coupling_eV": 1.44, "spin_orbit_coupling_included": true, "bare_ionisation_energy_eV": 8.75, "bare_electron_affinity_eV": 6.26}, "film": {"formula": "CaF2", "space_group": "Fm-3m", "lattice_lengths_A": [5.427, 5.427, 5.427], "face": "(111)", "cells_in_the_ending": 1, "outer_planes_before_relaxing": "F, Ca at 0.8 Å, F at 1.6 Å", "on_the_relaxed_bare_face": "each element's outermost atom lies at a depth of 0.0 Å for F and 0.8 Å for Ca", "note": "The lattice lengths are the unstrained crystal's, and the bare levels the strained film's.", "hse06_gap_eV": 9.49, "r2scan_rvv10_gap_without_spin_orbit_coupling_eV": 7.94, "spin_orbit_coupling_included": false, "bare_ionisation_energy_eV": 9.53, "bare_electron_affinity_eV": 0.04}, "fit": "1 cell of CaF₂(111) on 1 of HgF₂(111), with [01-1] along [10-1], in 13.3 Å² and 39 atoms; the film is strained by +2.1% and +2.1% in the plane and −2.0% along its normal", "values": {"valence_offset_eV": -0.99, "conduction_offset_eV": 6.02, "work_of_separation_J_per_m2": 1.17, "shortest_distance_across_A": 2.32, "interface_dipole_eV": -0.2, "alignment": "straddling (type I), with the lower conduction edge in HgF₂ and the higher valence edge in HgF₂"}, "standard_errors": {}, "definitions": {"valence_offset_eV": "The film's valence edge less the substrate's.", "conduction_offset_eV": "The film's conduction edge less the substrate's.", "work_of_separation_J_per_m2": "The energy to part the interface into two relaxed slabs, with the film still strained.", "shortest_distance_across_A": "The shortest distance between an atom of the substrate and one of the film.", "interface_dipole_eV": "How far joining raises the film's levels against the substrate's, from where a common vacuum level puts them."}, "search": ["the learned potential PET-MAD, with D3's dispersion, relaxed 32 placings, and has a work of separation of 1.18 J/m² for this one", "HgF₂ ends, before relaxing and in one cell of its face, in F, Hg at 0.8 Å, F at 1.6 Å", "CaF₂ ends, before relaxing and in one cell of its face, in F, Ca at 0.8 Å, F at 1.6 Å"], "other_endings": [], "bonding": "shortest distance across 2.32 Å (Ca–F, the film's atom first); contacts within 1.17 times their covalent radii and 0.7 Å of both atoms' shortest: Ca–F 7.5 per nm² at 2.32 Å", "structure": {"cell_A": [[3.917, 0.0, 0.0], [-1.959, 3.393, 0.0], [0.0, 0.0, 53.76]], "symbols": "F Hg F F Hg F F Hg F F Hg F F Hg F F Hg F F Hg F F Ca F F Ca F F Ca F F Ca F F Ca F F Ca F", "substrate_atoms": 21, "positions_from_the_learned_potential_A": [[-0.0, 2.27, 7.28], [-0.0, 0.01, 8.04], [1.96, 1.14, 8.84], [3.91, 0.0, 10.48], [1.96, 1.13, 11.25], [-0.0, 2.26, 12.05], [1.96, 1.13, 13.65], [0.0, 2.26, 14.45], [0.0, 0.0, 15.25], [0.0, 2.26, 16.85], [0.0, 0.0, 17.65], [1.96, 1.13, 18.45], [0.0, 0.0, 20.05], [1.96, 1.13, 20.85], [0.0, 2.26, 21.65], [1.96, 1.13, 23.25], [0.0, 2.26, 24.03], [1.96, 3.39, 24.85], [0.0, 2.26, 26.45], [1.96, 3.39, 27.23], [1.96, 1.13, 28.03], [1.96, 1.13, 46.48], [1.96, 3.39, 45.71], [0.0, 2.26, 44.95], [1.96, 3.39, 43.4], [-0.0, 2.25, 42.65], [1.96, 1.12, 41.9], [-0.0, 2.25, 40.32], [1.96, 1.12, 39.57], [1.96, 3.38, 38.83], [1.96, 1.12, 37.25], [1.96, 3.38, 36.5], [-0.0, 2.25, 35.76], [1.96, 3.38, 34.18], [-0.0, 2.25, 33.43], [1.96, 1.12, 32.69], [0.0, 2.26, 31.11], [1.96, 1.12, 30.36], [1.96, 3.39, 29.63]], "relaxed_positions_A": [[-0.0, 2.27, 7.28], [-0.0, 0.01, 8.04], [1.96, 1.14, 8.84], [3.91, 0.0, 10.48], [1.96, 1.13, 11.25], [0.0, 2.26, 12.05], [1.96, 1.13, 13.65], [0.0, 2.26, 14.45], [0.0, 0.0, 15.25], [0.0, 2.26, 16.85], [0.0, 0.0, 17.65], [1.96, 1.13, 18.45], [0.0, 0.0, 20.05], [1.96, 1.13, 20.85], [0.0, 2.26, 21.65], [1.96, 1.13, 23.24], [-0.0, 2.26, 24.03], [1.96, 3.39, 24.83], [-0.0, 2.26, 26.42], [1.96, 3.39, 27.21], [1.96, 1.12, 28.02], [1.96, 1.13, 46.45], [1.96, 3.39, 45.68], [0.0, 2.26, 44.92], [1.96, 3.39, 43.37], [-0.0, 2.25, 42.62], [1.96, 1.12, 41.87], [-0.0, 2.26, 40.29], [1.96, 1.12, 39.54], [1.96, 3.39, 38.8], [1.96, 1.12, 37.22], [1.96, 3.39, 36.47], [-0.0, 2.26, 35.73], [1.96, 3.39, 34.16], [-0.0, 2.25, 33.41], [1.96, 1.12, 32.66], [-0.0, 2.26, 31.09], [1.96, 1.12, 30.34], [1.96, 3.39, 29.61]], "largest_force_eV_per_A": 0.075}, "run_times": ["structure search with the learned potential PET-MAD and D3 (39 atoms): 112 s on 16 vCPUs (AMD EPYC).", "r²SCAN+rVV10 potentials and edges of a bulk crystal in our DFT code, 2 runs (3 atoms): 5 to 9 s each on 16 vCPUs (AMD EPYC, Intel Xeon).", "HSE06 band edges of a bulk crystal in our DFT code, 2 runs (3 atoms): 5 to 7 s each on 16 vCPUs (AMD EPYC, Intel Xeon).", "r²SCAN+rVV10 relaxation of a slab in our DFT code, 3 runs (18 to 39 atoms): 16 to 63 s each on 16 vCPUs (AMD EPYC).", "r²SCAN+rVV10 single point of a slab in our DFT code, 3 runs (18 to 39 atoms): 5 to 21 s each on 16 vCPUs (AMD EPYC)."]}